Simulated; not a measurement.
{"series": "added HX (6.0 per nm², or 4/3 for each (1×1) cell of the unreconstructed face), on β-Si₃N₄(10-10) with 4.5 NH₂ and 4.5 NH per nm²", "what_changes": "the halogen X", "about": "These values are gathered from the members' own records, and the series may have further members that aren't given here. A pair of members is compared in the methods that have both. The methods disagree on it if two put it in opposite orders, each by more than any stated margin, and it's otherwise too close to tell if one is within that margin. Signs are counted likewise. A percentage is null where the mean size is within the margin. Agreement between methods doesn't show that they're right.", "quantities": [{"quantity": "the mean energy of HX(g) → HX(surface, split or whole), in eV", "methods_and_checks": ["r²SCAN+rVV10, on the lowest structures that a search on learned potentials and DFT's relaxations found. A mean or a change counts from the starting surface. RPBE, rev-vdW-DF2 and HSE06 are single points on the r²SCAN+rVV10 structures and lattice, and of those only rev-vdW-DF2 has dispersion. The cell keeps the untreated lattice, so a modified layer can be strained. Energies have no zero-point, thermal or spin–orbit terms, and none is a barrier. These values haven't been checked against measurements."], "members": [{"member": "F", "note": "The added atoms lie on the surface, and break none of its back bonds. Still whole: 0 of the 8 HF. Formed, and still on the surface: 4 NH₃ and 2 NH₄⁺.", "r²SCAN+rVV10": -1.43, "RPBE": -1.14, "rev-vdW-DF2": -1.34, "HSE06": -1.25}, {"member": "Cl", "note": "The added atoms lie on the surface, and break none of its back bonds. Still whole: 0 of the 8 HCl. Formed, and still on the surface: 2 NH₃ (2 bonded to an atom of the surface) and 3 NH₄⁺.", "r²SCAN+rVV10": -1.17, "RPBE": -0.74, "rev-vdW-DF2": -1.11, "HSE06": -0.96}], "agreement": {"margin": 0.03, "all methods": {"on_each_member's_sign": {"agree": 2, "disagree": 0}, "on_each_pair's_order": {"agree": 1, "disagree": 0}}, "RPBE against r²SCAN+rVV10": {"on_each_member's_sign": {"agree": 2, "disagree": 0}, "on_each_pair's_order": {"agree": 1, "disagree": 0}, "mean_difference": 0.36, "mean_absolute_difference_as_percent_of_the_mean_size": 27.7, "mean_absolute_difference_in_changes_between_members_as_percent_of_their_mean_size": 53.8}, "rev-vdW-DF2 against r²SCAN+rVV10": {"on_each_member's_sign": {"agree": 2, "disagree": 0}, "on_each_pair's_order": {"agree": 1, "disagree": 0}, "mean_difference": 0.075, "mean_absolute_difference_as_percent_of_the_mean_size": 5.8, "mean_absolute_difference_in_changes_between_members_as_percent_of_their_mean_size": 11.5}, "HSE06 against r²SCAN+rVV10": {"on_each_member's_sign": {"agree": 2, "disagree": 0}, "on_each_pair's_order": {"agree": 1, "disagree": 0}, "mean_difference": 0.195, "mean_absolute_difference_as_percent_of_the_mean_size": 15.0, "mean_absolute_difference_in_changes_between_members_as_percent_of_their_mean_size": 11.5}}}, {"quantity": "the rise of the vacuum level over the slab's inside, in eV", "methods_and_checks": ["r²SCAN+rVV10, on the lowest structures that a search on learned potentials and DFT's relaxations found. A mean or a change counts from the starting surface. RPBE, rev-vdW-DF2 and HSE06 are single points on the r²SCAN+rVV10 structures and lattice, and of those only rev-vdW-DF2 has dispersion. The cell keeps the untreated lattice, so a modified layer can be strained. Energies have no zero-point, thermal or spin–orbit terms, and none is a barrier. These values haven't been checked against measurements."], "members": [{"member": "F", "r²SCAN+rVV10": -0.05, "RPBE": -0.05, "rev-vdW-DF2": -0.07, "HSE06": 0.01}, {"member": "Cl", "r²SCAN+rVV10": 0.66, "RPBE": 0.69, "rev-vdW-DF2": 0.63, "HSE06": 0.7}], "agreement": {"margin": 0.03, "all methods": {"on_each_member's_sign": {"agree": 1, "disagree": 0, "too_close_to_tell": 1}, "on_each_pair's_order": {"agree": 1, "disagree": 0}}, "RPBE against r²SCAN+rVV10": {"on_each_member's_sign": {"agree": 2, "disagree": 0}, "on_each_pair's_order": {"agree": 1, "disagree": 0}, "mean_difference": 0.015, "mean_absolute_difference_as_percent_of_the_mean_size": 4.2, "mean_absolute_difference_in_changes_between_members_as_percent_of_their_mean_size": 4.2}, "rev-vdW-DF2 against r²SCAN+rVV10": {"on_each_member's_sign": {"agree": 2, "disagree": 0}, "on_each_pair's_order": {"agree": 1, "disagree": 0}, "mean_difference": -0.025, "mean_absolute_difference_as_percent_of_the_mean_size": 7.0, "mean_absolute_difference_in_changes_between_members_as_percent_of_their_mean_size": 1.4}, "HSE06 against r²SCAN+rVV10": {"on_each_member's_sign": {"agree": 1, "disagree": 0, "too_close_to_tell": 1}, "on_each_pair's_order": {"agree": 1, "disagree": 0}, "mean_difference": 0.05, "mean_absolute_difference_as_percent_of_the_mean_size": 14.1, "mean_absolute_difference_in_changes_between_members_as_percent_of_their_mean_size": 2.8}}}, {"quantity": "the energy to take off SiX₄(g), in eV", "methods_and_checks": ["r²SCAN+rVV10. Each value is one local removal from the lowest structure that a search found, with ligands from within 5 Å. What stays behind was only relaxed, so a value is an upper bound, and can jump by several eV between members with the atom that was within reach and how well its hole heals. All the methods share those structures, so their agreement doesn't make such a jump a trend in etching. None has been checked against a measurement. RPBE, rev-vdW-DF2 and HSE06 are single points on the r²SCAN+rVV10 structures and lattice, and of those only rev-vdW-DF2 has dispersion. The cell keeps the untreated lattice, so a modified layer can be strained. Energies have no zero-point, thermal or spin–orbit terms, and none is a barrier."], "members": [{"member": "F", "note": "Bonds cut: 3 Si–N and 2 Si–F. It had 1 of its 4 ligands, and took 3 from other atoms. With the rest in its lowest known form it would be 3.19 eV in r²SCAN+rVV10.", "r²SCAN+rVV10": 4.82, "RPBE": 4.05, "rev-vdW-DF2": 4.63, "HSE06": 4.56}, {"member": "Cl", "note": "Bonds cut: 4 Si–N and 2 Si–Cl. It had none of its 4 ligands, and took 4 from other atoms. With the rest in its lowest known form it would be 3.47 eV in r²SCAN+rVV10.", "r²SCAN+rVV10": 4.85, "RPBE": 3.12, "rev-vdW-DF2": 4.59, "HSE06": 4.14}], "agreement": {"margin": 0.03, "all methods": {"on_each_member's_sign": {"agree": 2, "disagree": 0}, "on_each_pair's_order": {"agree": 0, "disagree": 0, "too_close_to_tell": 1}}, "RPBE against r²SCAN+rVV10": {"on_each_member's_sign": {"agree": 2, "disagree": 0}, "on_each_pair's_order": {"agree": 0, "disagree": 0, "too_close_to_tell": 1}, "mean_difference": -1.25, "mean_absolute_difference_as_percent_of_the_mean_size": 25.9, "mean_absolute_difference_in_changes_between_members_as_percent_of_their_mean_size": null}, "rev-vdW-DF2 against r²SCAN+rVV10": {"on_each_member's_sign": {"agree": 2, "disagree": 0}, "on_each_pair's_order": {"agree": 0, "disagree": 0, "too_close_to_tell": 1}, "mean_difference": -0.225, "mean_absolute_difference_as_percent_of_the_mean_size": 4.7, "mean_absolute_difference_in_changes_between_members_as_percent_of_their_mean_size": null}, "HSE06 against r²SCAN+rVV10": {"on_each_member's_sign": {"agree": 2, "disagree": 0}, "on_each_pair's_order": {"agree": 0, "disagree": 0, "too_close_to_tell": 1}, "mean_difference": -0.485, "mean_absolute_difference_as_percent_of_the_mean_size": 10.0, "mean_absolute_difference_in_changes_between_members_as_percent_of_their_mean_size": null}}}, {"quantity": "the energy to take off NH₃(g), in eV", "methods_and_checks": ["r²SCAN+rVV10. Each value is one local removal from the lowest structure that a search found, with ligands from within 5 Å. What stays behind was only relaxed, so a value is an upper bound, and can jump by several eV between members with the atom that was within reach and how well its hole heals. All the methods share those structures, so their agreement doesn't make such a jump a trend in etching. None has been checked against a measurement. RPBE, rev-vdW-DF2 and HSE06 are single points on the r²SCAN+rVV10 structures and lattice, and of those only rev-vdW-DF2 has dispersion. The cell keeps the untreated lattice, so a modified layer can be strained. Energies have no zero-point, thermal or spin–orbit terms, and none is a barrier."], "members": [{"member": "F", "note": "Bonds cut: none. It had 3 of its 3 ligands already.", "r²SCAN+rVV10": 0.52, "RPBE": 0.35, "rev-vdW-DF2": 0.51, "HSE06": 0.45}, {"member": "Cl", "note": "Bonds cut: 1 N–H. It had 3 of its 3 ligands already.", "r²SCAN+rVV10": 1.43, "RPBE": 0.87, "rev-vdW-DF2": 1.34, "HSE06": 1.22}], "agreement": {"margin": 0.03, "all methods": {"on_each_member's_sign": {"agree": 2, "disagree": 0}, "on_each_pair's_order": {"agree": 1, "disagree": 0}}, "RPBE against r²SCAN+rVV10": {"on_each_member's_sign": {"agree": 2, "disagree": 0}, "on_each_pair's_order": {"agree": 1, "disagree": 0}, "mean_difference": -0.365, "mean_absolute_difference_as_percent_of_the_mean_size": 37.4, "mean_absolute_difference_in_changes_between_members_as_percent_of_their_mean_size": 42.9}, "rev-vdW-DF2 against r²SCAN+rVV10": {"on_each_member's_sign": {"agree": 2, "disagree": 0}, "on_each_pair's_order": {"agree": 1, "disagree": 0}, "mean_difference": -0.05, "mean_absolute_difference_as_percent_of_the_mean_size": 5.1, "mean_absolute_difference_in_changes_between_members_as_percent_of_their_mean_size": 8.8}, "HSE06 against r²SCAN+rVV10": {"on_each_member's_sign": {"agree": 2, "disagree": 0}, "on_each_pair's_order": {"agree": 1, "disagree": 0}, "mean_difference": -0.14, "mean_absolute_difference_as_percent_of_the_mean_size": 14.4, "mean_absolute_difference_in_changes_between_members_as_percent_of_their_mean_size": 15.4}}}]}